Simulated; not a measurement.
{"formula": "Sr2Bi2O7", "space_group": "Imma", "property": "orbital make-up of the electronic states", "method": {"name": "r²SCAN, with Löwdin's projections of the states", "program": "our DFT code", "known_error": "In our tests on 61 crystals, our DFT code and VASP agreed within 0.05 eV on a centre and 1 point on a share nine times in ten, but another choice of orbitals often changes a share by 10 to 60% of itself, and typically moves a centre by 0.1 eV, or by 0.3 for an early metal's d and 0.7 for a metal's p."}, "notes": ["Our DFT code projects the states on free atoms' orbitals, made orthogonal by Löwdin's method, and our own script averages over energy, so counts and shares are approximate.", "A shell's centre is the mean energy of the middle 80% of its filled states, over all its element's atoms, and its marks are the means around their 10% and 90% points. Its count includes its share of the bonds, so a formally empty shell has one too.", "What a shell has below the lowest energy that is counted, as in the 2s bands of N, O and F, is left out, so its count can be short.", "Energies are from the valence-band top, and states are counted down to −12 eV, or −17 for Bi 6s. A shell may have gaps between its marks, so its centre is a mean and needn't be a level. Weight in a distant band can pull a mark far out, and the centre too.", "The shares of the highest filled and the lowest empty state are means over any states that are degenerate with them. Those within 0.3 eV can differ, since a flatter band nearby can outweigh that state.", "The rest of the states lies in shells that aren't named, such as most elements' outer s, or in no orbital, as between the atoms. Most metals' empty p shells aren't projected on, so their neighbours' counts and shares take in part of that weight.", "The empty d shell of Sr is projected on for the shares, and not for the counts.", "The d shell of Sr is wide enough to take in part of the neighbours' states, so its weight in the filled states can be too high.", "These states are calculated without spin–orbit coupling, which would split Bi 6p."], "structure": {"cell": {"a": 7.813, "b": 10.811, "c": 7.893}, "sites": [["Sr", "4a", 0, 0, 0], ["Sr", "4c", 0.25, 0.25, 0.25], ["Bi", "4b", 0, 0, 0.5], ["Bi", "4d", 0.25, 0.25, 0.75], ["O", "4e", 0, 0.25, 0.8527], ["O", "8h", 0, 0.0948, 0.2746], ["O", "16j", 0.2114, 0.1186, 0.5599]], "relaxed_in": "r²SCAN", "starting_structure": "a guess, made by putting other elements into another crystal's structure, and relaxing or resizing it with learned potentials"}, "values": {"filled_shells": {"Bi 6s": {"electrons_per_atom": 1.0, "centre_eV": -8.54, "lower_mark_eV": -10.1, "upper_mark_eV": -6.6}, "Bi 6p": {"electrons_per_atom": 1.1, "centre_eV": -3.72, "lower_mark_eV": -5.3, "upper_mark_eV": -2.2}, "O 2p": {"electrons_per_atom": 5.1, "centre_eV": -1.68, "lower_mark_eV": -4.5, "upper_mark_eV": -0.4}}, "shares_within_0.3_eV_of_the_valence_band_top_percent": {"O 2p": 96, "Sr 4d": 1, "the rest": 2}, "shares_within_0.3_eV_of_the_conduction_band_bottom_percent": {"O 2p": 49, "Bi 6s": 25, "Sr 4d": 7, "the rest": 19}, "shares_of_the_highest_filled_state_percent": {"O 2p": 97, "the rest": 2}, "shares_of_the_lowest_empty_state_percent": {"O 2p": 46, "Bi 6s": 25, "Sr 4d": 7, "the rest": 22}}, "ground_state": {"method": "r²SCAN", "program": "our DFT code", "energy_above_hull_meV_per_atom": 0, "magnetic_order": "none"}, "notes_on_the_results": {"notes": ["The remaining notes are on the crystal's structure and ground state.", "At its size, the gap in r²SCAN is typically 20 to 40% too narrow, by our tests, and can be under half the real one."]}, "run_times": {"this_property": ["Our DFT code, r²SCAN single point with density of states, 2 runs (22 atoms, 6×6×6 k-mesh, 10×10×10 k-mesh for the density of states): 30 to 37 s each on 16 vCPUs (AMD EPYC).", "Of these, the runs added for the analysis of the shells used 8.0 vCPU-minutes.", "Of these, the runs added for the analysis of the band edges used 9.9 vCPU-minutes."]}}